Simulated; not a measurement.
{"material": "P4₂/mnm RuO₂(101) on Pnma TaVO₅(100)", "family": "metals on semiconductors and insulators", "design": {"substrate": "TaVO5", "film": "RuO2", "fit": 1}, "method": "One abrupt interface between two stoichiometric slabs in vacuum, at 0 K, with the film strained to the substrate. Indices are on the axes of each space group's standard setting. Each crystal was relaxed beforehand in r²SCAN+rVV10 in VASP. The learned potential PET-MAD ranked its faces and endings, and with D3 chose the arrangement, and but for magnetic metals and some other magnets set the film's thinning and inner displacements and each slab's far face, which DFT holds as they are. r²SCAN+rVV10 in our DFT code (PAW, 480 eV, dipole correction) relaxed up to 6 Å on each side of the interface, and the same atoms of each slab alone, for up to three pairs of endings. The values are those of the pair with the highest work of separation less the cost of its two cuts, which is the potential's less what the bare slabs gain in DFT. Band edges are those of the unstrained bulk crystals in HSE06, plus any spin–orbit shift from r²SCAN in VASP, lined up by the atoms' potentials in each slab's middle, and followed to the interface along any field there.", "check_against_measurements": {"summary": "The barriers were compared with published measurements on 249 pairs, whatever face was measured and with a pair's two barriers related by its measured gap, and were 0.45 eV off for electrons and 0.53 for holes (root mean square), with the largest misses on wide gaps. Their differences between two substrates under one metal beat predicting none, though for electrons only narrowly without the gaps of over 5 eV, but those between two metals on one substrate didn't: they were 0.44 eV off against 0.38, though 70% of those measured at 0.2 eV or more had the right sign. The works were compared with those of 62 pairs, mostly from liquid drops on ceramics or glass and then raised by 28% (the median by which the solid metals' calculated surface energies exceed their liquids' measured surface tensions), and were 0.76 J/m² too high on average, most of all on nitrides, SiC and diamond, and their differences were worse than predicting none (1.04 against 0.54 J/m²). The dipole is unchecked. Where two metals' barriers were calculated to differ by 0.65 eV or more, the measured difference was typically a third of that, so a ranking of metals is the calculation's, and may not hold in real contacts. The 25 electron barriers that were calculated at 0.6 eV or less, with 1.5 eV or more for holes, were 0.5 eV too low on average. About a fifth of the library was added after this comparison: most of its magnets, ordered alloys and semimetals, every crystal of over 24 atoms, and those with Pr, Nd or a noble gas. Eleven electron barriers with those metals, seven of them Cr's, were then 0.77 eV off, or 0.43 without Cr on BN, which was 2.2 eV too low. Three more were stopped unfinished.", "properties": {"electron barrier": {"bar": "missed, with an error in a change of substrate of 0.63 eV, against a bar of 0.40 and 1.31 for predicting no change", "least_change_taken_as_resolved": "0.65 eV"}, "hole barrier": {"bar": "missed, with an error in a change of substrate of 0.80 eV, against a bar of 0.40 and 1.71 for predicting no change", "least_change_taken_as_resolved": "0.8 eV"}}, "failed": {"a barrier's change between two metals on one substrate": "an error of 0.44 eV, against a bar of 0.40 and 0.38 for predicting no change", "work of separation": "an error in a change of 1.04 J/m², against a bar of 0.45 and 0.54 for predicting no change"}}, "known_limit": "Against measurements of liquid metals on crystals with a gap, this method's works of separation did worse than predicting no change. They are those of ideal, clean faces, and can be many times the measured ones, above all on diamond, SiC and nitrides.", "warnings": ["Only those faces of TaVO₅ that have small cells were tried, so it may have one of lower energy.", "Nothing tests how far the two crystals would react in time, or whether this interface could be grown. Other faces, endings or oxygen contents can give very different values."], "caution": "Some of these results are doubtful; see the notes after them.", "substrate": {"formula": "TaVO5", "space_group": "Pnma", "lattice_lengths_A": [11.886, 5.54, 6.951], "face": "(100)", "cells_in_the_ending": 1, "outer_planes_before_relaxing": "O, V at 1.7 Å, O₂ at 2.1 Å, TaO at 2.7 Å", "on_the_relaxed_bare_face": "each element's outermost atom lies at a depth of 0.0 Å for O, 1.5 Å for V and 2.8 Å for Ta", "hse06_gap_eV": 3.5, "r2scan_rvv10_gap_without_spin_orbit_coupling_eV": 2.52, "spin_orbit_coupling_included": true, "bare_ionisation_energy_eV": 9.42, "bare_electron_affinity_eV": 5.92}, "film": {"formula": "RuO2", "space_group": "P4_2/mnm", "lattice_lengths_A": [4.469, 4.469, 3.11], "face": "(101)", "cells_in_the_ending": 1, "outer_planes_before_relaxing": "O₂, Ru₂ at 0.8 Å, O₂ at 1.6 Å, O₂ at 2.6 Å", "on_the_relaxed_bare_face": "each element's outermost atom lies at a depth of 0.0 Å for O and 0.7 Å for Ru", "note": "The lattice lengths are the unstrained crystal's, and the bare levels the strained film's.", "bare_work_function_eV": 5.27}, "fit": "3 cells of RuO₂(101) on 2 of TaVO₅(100), with [10-1] along [010], in 77.0 Å² and 202 atoms; the film is strained by +3.7% and +1.8% in the plane and −2.1% along its normal", "values": {"electron_barrier_eV": 0.03, "hole_barrier_eV": 3.47, "work_of_separation_J_per_m2": 0.43, "shortest_distance_across_A": 2.06, "interface_dipole_eV": -0.68}, "standard_errors": {"electron_barrier_eV": 0.2, "hole_barrier_eV": 0.2, "interface_dipole_eV": 0.2}, "definitions": {"electron_barrier_eV": "The substrate's conduction edge less the Fermi level.", "hole_barrier_eV": "The Fermi level less the substrate's valence edge.", "work_of_separation_J_per_m2": "The energy to part the interface into two relaxed slabs, with the film still strained.", "shortest_distance_across_A": "The shortest distance between an atom of the substrate and one of the film.", "interface_dipole_eV": "How far joining raises the film's levels against the substrate's, from where a common vacuum level puts them.", "standard_errors": "Rough allowances for tied endings, a field in a slab, charge in r²SCAN's bands or a semimetal's gap on the k-mesh. They aren't statistical, and leave out the method's own error."}, "search": ["the learned potential PET-MAD, with D3's dispersion, relaxed 32 placings, and has a work of separation of 0.58 J/m² for this one", "TaVO₅ ends, before relaxing and in one cell of its face, in O, V at 1.7 Å, O₂ at 2.1 Å, TaO at 2.7 Å", "RuO₂ ends, before relaxing and in one cell of its face, in O₂, Ru₂ at 0.8 Å, O₂ at 1.6 Å, O₂ at 2.6 Å"], "other_endings": [], "bonding": "shortest distance across 2.06 Å (Ru–O, the film's atom first); contacts within 1.17 times their covalent radii and 0.7 Å of both atoms' shortest: Ru–O 2.6 per nm² at 2.06 Å", "structure": {"cell_A": [[5.54, 0.0, 0.0], [0.0, 13.902, 0.0], [0.0, 0.0, 50.4]], "symbols": "O V O O O Ta O O Ta O O O V O O V O O O Ta O O Ta O O O V O O V O O O Ta O O Ta O O O V O O V O O O Ta O O Ta O O O V O O V O O O Ta O O Ta O O O V O O V O O O Ta O O Ta O O O V O O V O O O Ta O O Ta O O O V O O V O O O Ta O O Ta O O O V O O O Ru Ru O O O O Ru Ru O O O O Ru Ru O O O O Ru Ru O O O O Ru Ru O O O O Ru Ru O O O O Ru Ru O O O O Ru Ru O O O O Ru Ru O O O O Ru Ru O O O O Ru Ru O O O O Ru Ru O O O O Ru Ru O O O O Ru Ru O O O O Ru Ru O O", "substrate_atoms": 112, "positions_from_the_learned_potential_A": [[4.16, 6.66, 6.88], [4.14, 0.3, 8.33], [0.03, 1.33, 8.56], [2.7, 1.31, 8.53], [4.15, 5.91, 9.5], [1.38, 2.15, 9.64], [0.05, 3.51, 10.06], [2.74, 3.49, 10.05], [4.15, 4.49, 10.8], [1.39, 1.11, 11.14], [5.53, 5.71, 11.8], [2.74, 5.68, 11.79], [1.38, 6.56, 12.11], [4.15, 3.55, 12.58], [1.38, 0.18, 13.7], [4.15, 3.28, 14.29], [0.01, 2.4, 14.68], [2.76, 2.4, 14.68], [4.15, 4.74, 15.17], [1.38, 1.1, 15.43], [0.0, 0.0, 16.13], [2.77, 0.0, 16.13], [4.15, 5.85, 16.82], [1.38, 2.21, 17.08], [5.53, 4.56, 17.58], [2.78, 4.56, 17.58], [1.38, 3.67, 17.96], [4.15, 6.77, 18.55], [1.38, 3.3, 19.65], [4.15, 0.19, 20.23], [0.01, 1.08, 20.62], [2.76, 1.08, 20.62], [4.15, 5.68, 21.12], [1.38, 2.38, 21.38], [0.0, 3.48, 22.07], [2.77, 3.48, 22.07], [4.15, 4.57, 22.76], [1.38, 1.27, 23.02], [5.53, 5.87, 23.52], [2.78, 5.87, 23.52], [1.38, 6.76, 23.91], [4.15, 3.65, 24.49], [1.4, 0.23, 25.65], [4.24, 3.26, 26.13], [0.12, 2.5, 26.59], [2.91, 2.36, 26.61], [4.12, 4.95, 26.78], [1.46, 1.09, 27.4], [0.01, 0.11, 28.15], [2.85, 13.86, 28.11], [4.28, 5.85, 28.36], [1.55, 2.39, 28.96], [0.41, 4.94, 28.9], [3.24, 4.71, 29.53], [1.61, 3.98, 29.66], [1.2, 4.1, 31.25], [4.16, 13.61, 6.88], [4.14, 7.25, 8.33], [0.03, 8.28, 8.56], [2.7, 8.26, 8.53], [4.15, 12.87, 9.5], [1.38, 9.1, 9.64], [0.05, 10.46, 10.06], [2.74, 10.44, 10.05], [4.15, 11.44, 10.8], [1.39, 8.06, 11.14], [5.53, 12.66, 11.8], [2.74, 12.63, 11.79], [1.38, 13.51, 12.11], [4.15, 10.5, 12.58], [1.38, 7.13, 13.7], [4.15, 10.23, 14.29], [0.01, 9.35, 14.68], [2.76, 9.35, 14.68], [4.15, 11.7, 15.17], [1.38, 8.05, 15.43], [0.0, 6.95, 16.13], [2.77, 6.95, 16.13], [4.15, 12.8, 16.82], [1.38, 9.16, 17.08], [5.53, 11.51, 17.58], [2.78, 11.51, 17.58], [1.38, 10.62, 17.96], [4.15, 13.72, 18.55], [1.38, 10.25, 19.65], [4.15, 7.15, 20.23], [0.01, 8.03, 20.62], [2.76, 8.03, 20.62], [4.15, 12.63, 21.12], [1.38, 9.33, 21.38], [0.0, 10.43, 22.07], [2.77, 10.43, 22.07], [4.15, 11.53, 22.76], [1.38, 8.22, 23.02], [5.53, 12.82, 23.52], [2.78, 12.82, 23.52], [1.38, 13.71, 23.91], [4.15, 10.6, 24.49], [1.41, 6.98, 25.66], [4.38, 10.04, 26.04], [0.35, 9.36, 26.13], [3.18, 8.94, 26.41], [4.29, 11.52, 27.06], [1.49, 8.05, 27.25], [5.47, 7.36, 28.09], [2.76, 7.02, 28.24], [4.26, 12.61, 28.53], [1.59, 9.72, 28.35], [0.17, 11.76, 29.58], [3.03, 11.66, 29.68], [1.54, 10.68, 29.73], [1.36, 9.56, 30.96], [4.39, 8.94, 43.52], [1.62, 8.64, 43.52], [0.13, 7.76, 42.83], [2.9, 9.8, 42.83], [1.2, 10.89, 42.16], [3.97, 11.31, 42.16], [2.7, 9.05, 41.09], [5.47, 8.52, 41.09], [3.84, 7.6, 40.4], [1.07, 9.97, 40.4], [4.98, 10.82, 39.66], [2.21, 11.38, 39.65], [0.87, 9.06, 38.63], [3.66, 8.51, 38.64], [2.02, 7.62, 37.9], [4.79, 9.94, 37.9], [3.13, 10.8, 37.17], [0.38, 11.39, 37.17], [4.6, 9.05, 36.14], [1.83, 8.48, 36.13], [0.2, 7.64, 35.37], [2.95, 9.89, 35.41], [1.29, 10.78, 34.72], [4.08, 11.37, 34.76], [2.82, 9.01, 33.61], [0.05, 8.54, 33.61], [3.91, 7.45, 32.93], [1.15, 10.06, 32.93], [5.15, 10.99, 32.37], [2.37, 11.43, 32.36], [4.39, 13.57, 43.52], [1.62, 13.27, 43.52], [0.13, 12.39, 42.83], [2.9, 0.54, 42.83], [1.2, 1.62, 42.16], [3.97, 2.04, 42.16], [2.7, 13.68, 41.09], [5.47, 13.15, 41.09], [3.84, 12.23, 40.4], [1.07, 0.7, 40.4], [4.98, 1.56, 39.66], [2.21, 2.11, 39.65], [0.87, 13.7, 38.63], [3.66, 13.14, 38.64], [2.02, 12.26, 37.9], [4.79, 0.67, 37.9], [3.15, 1.56, 37.17], [0.38, 2.12, 37.17], [4.61, 13.71, 36.14], [1.84, 13.14, 36.15], [0.21, 12.28, 35.41], [2.97, 0.67, 35.41], [1.34, 1.59, 34.71], [4.1, 2.12, 34.71], [2.89, 13.65, 33.68], [0.13, 13.24, 33.67], [3.9, 12.14, 33.04], [1.15, 0.83, 32.97], [5.2, 1.66, 32.25], [2.46, 1.93, 32.29], [4.39, 4.3, 43.52], [1.62, 4.0, 43.52], [0.13, 3.12, 42.83], [2.9, 5.17, 42.83], [1.2, 6.26, 42.16], [3.97, 6.67, 42.16], [2.7, 4.41, 41.09], [5.47, 3.89, 41.09], [3.84, 2.96, 40.4], [1.07, 5.34, 40.4], [4.98, 6.19, 39.66], [2.21, 6.74, 39.65], [0.87, 4.43, 38.63], [3.66, 3.87, 38.64], [2.02, 2.99, 37.9], [4.79, 5.31, 37.9], [3.14, 6.19, 37.16], [0.38, 6.74, 37.14], [4.58, 4.43, 36.15], [1.82, 3.89, 36.15], [0.18, 3.04, 35.42], [2.95, 5.29, 35.39], [1.32, 6.19, 34.63], [4.09, 6.73, 34.68], [2.79, 4.36, 33.64], [0.0, 3.92, 33.67], [3.94, 2.86, 32.97], [1.15, 5.35, 32.88], [5.17, 6.3, 32.23], [2.43, 6.62, 32.23]], "relaxed_positions_A": [[4.16, 6.66, 6.88], [4.14, 0.3, 8.33], [0.03, 1.33, 8.56], [2.7, 1.31, 8.53], [4.15, 5.91, 9.5], [1.38, 2.15, 9.64], [0.05, 3.51, 10.06], [2.74, 3.49, 10.05], [4.15, 4.49, 10.8], [1.39, 1.11, 11.14], [5.53, 5.71, 11.8], [2.74, 5.68, 11.79], [1.38, 6.56, 12.11], [4.15, 3.55, 12.58], [1.38, 0.18, 13.7], [4.15, 3.28, 14.29], [0.01, 2.4, 14.68], [2.76, 2.4, 14.68], [4.15, 4.74, 15.17], [1.38, 1.1, 15.43], [0.0, 0.0, 16.13], [2.77, 0.0, 16.13], [4.15, 5.85, 16.82], [1.38, 2.21, 17.08], [5.53, 4.56, 17.58], [2.78, 4.56, 17.58], [1.38, 3.67, 17.96], [4.15, 6.77, 18.55], [1.38, 3.3, 19.65], [4.15, 0.19, 20.23], [0.01, 1.08, 20.62], [2.76, 1.08, 20.62], [4.15, 5.68, 21.12], [1.38, 2.38, 21.38], [0.0, 3.48, 22.07], [2.77, 3.48, 22.07], [4.15, 4.57, 22.76], [1.38, 1.27, 23.02], [5.53, 5.87, 23.52], [2.78, 5.87, 23.52], [1.38, 6.76, 23.91], [4.15, 3.65, 24.49], [1.4, 0.23, 25.61], [4.23, 3.26, 26.14], [0.11, 2.49, 26.59], [2.9, 2.36, 26.6], [4.11, 4.94, 26.79], [1.46, 1.09, 27.43], [0.0, 0.09, 28.12], [2.83, 13.84, 28.07], [4.29, 5.83, 28.38], [1.54, 2.34, 28.96], [0.42, 4.91, 28.85], [3.26, 4.66, 29.51], [1.62, 3.96, 29.66], [1.21, 4.12, 31.22], [4.16, 13.61, 6.88], [4.14, 7.25, 8.33], [0.03, 8.28, 8.56], [2.7, 8.26, 8.53], [4.15, 12.87, 9.5], [1.38, 9.1, 9.64], [0.05, 10.46, 10.06], [2.74, 10.44, 10.05], [4.15, 11.44, 10.8], [1.39, 8.06, 11.14], [5.53, 12.66, 11.8], [2.74, 12.63, 11.79], [1.38, 13.51, 12.11], [4.15, 10.5, 12.58], [1.38, 7.13, 13.7], [4.15, 10.23, 14.29], [0.01, 9.35, 14.68], [2.76, 9.35, 14.68], [4.15, 11.7, 15.17], [1.38, 8.05, 15.43], [0.0, 6.95, 16.13], [2.77, 6.95, 16.13], [4.15, 12.8, 16.82], [1.38, 9.16, 17.08], [5.53, 11.51, 17.58], [2.78, 11.51, 17.58], [1.38, 10.62, 17.96], [4.15, 13.72, 18.55], [1.38, 10.25, 19.65], [4.15, 7.15, 20.23], [0.01, 8.03, 20.62], [2.76, 8.03, 20.62], [4.15, 12.63, 21.12], [1.38, 9.33, 21.38], [0.0, 10.43, 22.07], [2.77, 10.43, 22.07], [4.15, 11.53, 22.76], [1.38, 8.22, 23.02], [5.53, 12.82, 23.52], [2.78, 12.82, 23.52], [1.38, 13.71, 23.91], [4.15, 10.6, 24.49], [1.41, 6.99, 25.64], [4.38, 10.02, 26.05], [0.36, 9.35, 26.13], [3.19, 8.91, 26.4], [4.28, 11.48, 27.09], [1.5, 8.05, 27.28], [5.47, 7.35, 28.08], [2.75, 6.99, 28.24], [4.25, 12.59, 28.55], [1.6, 9.69, 28.36], [0.17, 11.75, 29.59], [3.03, 11.66, 29.7], [1.53, 10.67, 29.77], [1.32, 9.55, 30.96], [4.4, 8.94, 43.51], [1.63, 8.64, 43.51], [0.14, 7.76, 42.82], [2.91, 9.81, 42.82], [1.22, 10.9, 42.15], [3.99, 11.31, 42.15], [2.72, 9.05, 41.08], [5.49, 8.52, 41.08], [3.86, 7.6, 40.38], [1.09, 9.97, 40.39], [4.99, 10.83, 39.64], [2.22, 11.38, 39.64], [0.89, 9.06, 38.62], [3.67, 8.51, 38.62], [2.03, 7.63, 37.89], [4.8, 9.94, 37.89], [3.14, 10.81, 37.16], [0.37, 11.38, 37.16], [4.62, 9.05, 36.13], [1.85, 8.49, 36.12], [0.21, 7.63, 35.37], [2.96, 9.91, 35.4], [1.31, 10.81, 34.71], [4.09, 11.38, 34.75], [2.8, 9.01, 33.61], [0.03, 8.53, 33.62], [3.88, 7.45, 32.93], [1.13, 10.04, 32.95], [5.13, 10.98, 32.41], [2.34, 11.38, 32.32], [4.4, 13.57, 43.51], [1.63, 13.28, 43.51], [0.14, 12.4, 42.82], [2.91, 0.54, 42.82], [1.22, 1.63, 42.15], [3.99, 2.04, 42.15], [2.72, 13.68, 41.08], [5.49, 13.16, 41.08], [3.86, 12.24, 40.38], [1.09, 0.71, 40.39], [4.99, 1.56, 39.64], [2.22, 2.11, 39.64], [0.89, 13.7, 38.62], [3.67, 13.14, 38.62], [2.03, 12.26, 37.89], [4.8, 0.68, 37.89], [3.15, 1.56, 37.16], [0.38, 2.11, 37.17], [4.62, 13.7, 36.14], [1.85, 13.14, 36.14], [0.22, 12.28, 35.4], [2.98, 0.67, 35.4], [1.34, 1.59, 34.71], [4.12, 2.09, 34.7], [2.88, 13.64, 33.68], [0.11, 13.24, 33.67], [3.86, 12.14, 33.02], [1.1, 0.84, 32.97], [5.17, 1.66, 32.22], [2.42, 1.94, 32.32], [4.4, 4.3, 43.51], [1.63, 4.01, 43.51], [0.14, 3.13, 42.82], [2.91, 5.17, 42.82], [1.22, 6.26, 42.15], [3.99, 6.68, 42.15], [2.72, 4.41, 41.08], [5.49, 3.89, 41.08], [3.86, 2.97, 40.38], [1.09, 5.34, 40.39], [4.99, 6.19, 39.64], [2.22, 6.74, 39.64], [0.89, 4.43, 38.62], [3.67, 3.88, 38.62], [2.03, 2.99, 37.89], [4.8, 5.31, 37.89], [3.14, 6.2, 37.15], [0.38, 6.74, 37.14], [4.6, 4.43, 36.14], [1.84, 3.89, 36.14], [0.19, 3.02, 35.41], [2.96, 5.3, 35.38], [1.32, 6.2, 34.63], [4.1, 6.73, 34.68], [2.77, 4.37, 33.63], [-0.0, 3.9, 33.66], [3.91, 2.86, 32.96], [1.14, 5.35, 32.89], [5.14, 6.29, 32.25], [2.4, 6.6, 32.21]], "largest_force_eV_per_A": 0.056}, "notes_on_the_results": {"warnings": ["The Fermi level has reached r²SCAN's own conduction band, whose carriers hold it back, so the barriers are less sure. The edges are read just behind the relaxed atoms."]}, "run_times": ["structure search with the learned potential PET-MAD and D3 (202 atoms): 494 s on 16 vCPUs (AMD EPYC).", "r²SCAN+rVV10 potentials and edges of a bulk crystal in our DFT code (28 atoms): 12 s on 16 vCPUs (Intel Xeon).", "HSE06 band edges of a bulk crystal in our DFT code (28 atoms): 8 s on 60 vCPUs (AMD EPYC).", "r²SCAN+rVV10 relaxation of a slab in our DFT code, 3 runs (90 to 202 atoms): 145 to 1,460 s each on 16 vCPUs (Intel Xeon).", "r²SCAN+rVV10 single point of a slab in our DFT code, 3 runs (90 to 202 atoms): 66 to 478 s each on 16 vCPUs (Intel Xeon)."]}